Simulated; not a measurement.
{"formula": "La2CuScS5", "space_group": "Pnma", "property": "Bader charges", "method": {"name": "r²SCAN, with Bader's analysis of the density", "program": "our DFT code", "known_error": "In our tests on over 100 crystals, our DFT code's and VASP's mean charges of an element differed by 0.01 e in the median, and by about 0.3 e at most, in perchlorates, where our DFT code's match a calculation with all the electrons."}, "notes": ["Sites are numbered by element in the order of the structure's list, and are given only where an element's atoms differ by 0.05 e or more.", "A Bader charge is not an oxidation state: in a salt it's usually smaller, and in an alloy it also counts how the atoms share the space.", "Our own script averages the atoms' charges, and gives any maximum of the density on a bond between two like atoms of a non-metal or metalloid to those atoms.", "The remaining notes are on the crystal's structure and ground state.", "r²SCAN puts Cu's and Ag's filled d levels too high, so such a compound's gap is typically 0.6 to 1.1 eV too narrow, and can close."], "structure": {"cell": {"a": 11.513, "b": 3.917, "c": 16.993}, "sites": [["La", "4c", 0.0177, 0.25, 0.1784], ["La", "4c", 0.3669, 0.25, 0.0938], ["Cu", "4c", 0.4149, 0.25, 0.4995], ["Sc", "4c", 0.3057, 0.25, 0.8629], ["S", "4c", 0.0111, 0.25, 0.6943], ["S", "4c", 0.1038, 0.25, 0.9275], ["S", "4c", 0.117, 0.25, 0.4602], ["S", "4c", 0.2565, 0.25, 0.2764], ["S", "4c", 0.3169, 0.25, 0.615]], "relaxed_in": "r²SCAN", "starting_structure": "a guess, made by putting other elements into another crystal's structure, and relaxing or resizing it with learned potentials"}, "values": {"mean_charges_e": {"La": 1.91, "Cu": 0.48, "Sc": 1.88, "S": -1.24}, "charges_of_unlike_sites_e": {"S1": -1.29, "S2": -1.15, "S3": -1.31, "S4": -1.25, "S5": -1.18}, "mean_basin_volumes_Å3": {"La": 20.2, "Cu": 12.6, "Sc": 10.3, "S": 25.7}}, "ground_state": {"method": "r²SCAN", "program": "our DFT code", "energy_above_hull_meV_per_atom": 0, "magnetic_order": "none"}, "run_times": {"this_property": ["Our DFT code, r²SCAN single point with Bader charges (36 atoms, 60 k-points): 35 s on 16 vCPUs (AMD EPYC)."]}}